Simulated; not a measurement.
{"property": "nucleation of a metal on a surface: a small cluster, flat against heaped", "metal": "Cu", "atoms": 5, "substrate": "Si₀.₅Ge₀.₅(100)-(2×1), with one H on each dimer atom", "series": ["Cu clusters on Si₀.₅Ge₀.₅(100)-(2×1), with one H on each dimer atom, by the number of atoms", "Clusters of 5 atoms on Si₀.₅Ge₀.₅(100)-(2×1), with one H on each dimer atom, by the metal", "Clusters of 5 Cu atoms, by the substrate"], "slab": "The slab was cut from the bulk crystal, with 7 atomic layers and an H-capped back. The lowest 2 layers and their H are held. Its cell has 80 atoms. The alloy is one random arrangement, with each layer half Ge and every dimer Si–Ge, whereas Ge gathers at a real face.", "method": "Plane-wave PAW DFT, with a dipole correction, a 2×2 k-mesh shifted off Γ and 0.03 eV of Gaussian smearing, from which the energies are extrapolated to none. r²SCAN+rVV10 (cutoff 510 eV) chose the structures. PBEsol (510 eV) and rev-vdW-DF2 (510 eV) relaxed those again wherever they give a value, with no wider search. All are on r²SCAN+rVV10's lattice. In the DFT code each final energy had a search for lower electronic states with collinear spins, which doesn't try every magnetic order. There is no spin–orbit, zero-point or thermal term, and no vibrations were calculated. The free atom is in each method's lowest state, which needn't be the real atom's.", "search": "The learned potentials PET-MAD-S v1.6.0 and PET-OMat-S v1.0.0 (with D3) and a third one relaxed 550 random, grown and altered starts, some of them as deep as the lone adatom, and any that split or came within 4.3 Å of its periodic image was dropped. r²SCAN+rVV10 at 450 eV on a 1×1 k-mesh shifted off Γ began to relax 34 of their low structures, and went on with 12, of which 7 had the full settings. A potential also chose some of the relaxations' steps, but every structure here ends on DFT's own forces (at most 0.06 eV/Å, or 0.08 in the other relaxed methods).", "definitions": "A cluster is heaped if an atom sits on top of others, or stands over 1.2 Å above one and clearly further from the slab, so an upright one counts. Any other is called flat, and can be tilted, puckered or even three-dimensional. Either may be a saddle. One under which a bond of the slab has parted counts apart, as reacted. Reactions, alloying and defects weren't searched for. But for their difference, the energies are of the lower of flat and heaped, and a positive binding is a gain.", "known_errors": "This method missed our own marks against measurements. In r²SCAN+rVV10, dimers' binding on metals had a median error of 47% (0.09 eV; always guessing the measured median gives 34%), too strong in 6 of 14, with the right sign in 10 of 11 changes over 0.1 eV. Lone atoms' binding, nearly all on metals, had a median error of 26% (0.53 eV; always guessing the measured median gives 15%), too strong in 21 of 26, with the right sign in 48 of 62 changes over 0.1 eV. Whether the flat cluster of six is the lower gave the observed wetting in 50 of 59 pairs, and wrongly said 'wets' in 9 and 'does not wet' in 0, while guessing that metals alone are wetted gets 50. No nitride, silica or passivated face was among these. A search of twice the effort from another seed, on 25 random pairs of this sort, ended over 0.1 eV lower for 8 of 129 structures and as much higher for 1 (by at most 1.2 eV, or 11% of that one's binding against free atoms). It found 6 forms that the first hadn't, and missed 3. With a denser mesh (and a metal one layer thicker) or a wider sheet, the binding per atom of 12 clusters of four against free atoms moved by at most 0.09 eV (2%). Heaped less flat moved by at most 0.11 eV (10% of its mean size), but for one case whose new search missed the lowest heap, by 2.0 eV.", "doubts": ["Some of these results are doubtful; see the notes after them."], "note": "Its heaped form reaches 1.2 Å deeper than the flat one, into the surface or a hollow of it, and so isn't a mound on top.", "energies_eV": {"heaped less flat, for the whole cluster (positive if flat is lower)": {"r²SCAN+rVV10": 0.2, "PBEsol": 0.27, "rev-vdW-DF2": 0.04}, "binding per atom, against lone adatoms": {"r²SCAN+rVV10": 0.68, "PBEsol": 0.54, "rev-vdW-DF2": 0.67}, "binding of the last atom, against a lone adatom": {"r²SCAN+rVV10": 1.01, "PBEsol": 0.84, "rev-vdW-DF2": 0.91}, "energy per atom over the bulk metal": {"r²SCAN+rVV10": 1.32, "PBEsol": 1.14, "rev-vdW-DF2": 1.19}, "binding per atom, against free atoms": {"r²SCAN+rVV10": 2.82, "PBEsol": 2.94, "rev-vdW-DF2": 2.41}, "binding against two clusters, of 3 and 2 atoms": {"r²SCAN+rVV10": 1.1, "PBEsol": 0.93, "rev-vdW-DF2": 0.94}}, "agreement_on_the_sign": {"heaped less flat, for the whole cluster (positive if flat is lower)": "too close to tell, as a value is within 0.05 eV of zero", "binding per atom, against lone adatoms": "all 3 methods agree"}, "reacted_over_the_lowest_intact_in_r²SCAN+rVV10_eV": -1.91, "structures_in_r²SCAN+rVV10": {"surface_cell_ang": [[11.07, 0.0], [0.0, 11.07]], "flat": {"shape": "planar", "raised_atoms": 0, "distances_between_neighbours_ang": [2.34, 2.35, 2.37, 2.39, 2.42, 2.44, 2.55], "each_atom's_nearest_in_the_slab_ang": ["H 1.63, Ge 2.44", "H 1.82, Si 2.38, Si 2.39", "H 1.84, Si 2.40, Ge 2.43", "H 1.76, Si 2.40, Si 2.44", "H 1.72, Si 2.39, Si 2.43"], "heights_over_the_clean_slab's_highest_atom_but_H_ang": [1.26, 0.84, 0.9, 0.85, 0.81], "largest_move_of_a_slab_atom_but_H_ang": 0.21, "bader_charge_e": 0.19, "atoms'_Hirshfeld_moments_muB": [0.0, 0.0, 0.0, 0.0, 0.0], "moment_of_the_cell_muB": 0.0, "work_function_eV": 3.56, "binding_within_the_cluster_lifted_off_and_frozen_eV": 9.08, "binding_of_that_frozen_cluster_to_the_slab_eV": 5.02, "distance_to_its_periodic_image_ang": 7.1, "atoms_from_its_middle_ang": ["Cu 0.52 -0.51 0.33", "Cu -1.79 -0.06 -0.09", "Cu 0.02 1.75 -0.04", "Cu 2.30 1.11 -0.08", "Cu -1.05 -2.29 -0.12"], "nearest_slab_atoms_ang": ["H 1.61 -1.71 0.57", "H -1.37 -3.91 0.39", "H 3.95 1.53 0.35", "H -1.75 1.67 0.46", "Si -2.12 2.08 -1.08", "Si -0.95 -4.50 -1.02", "Si -2.91 0.14 -2.19", "Si 2.74 0.03 -2.18", "Si -0.02 -2.73 -2.27", "Ge -0.10 2.94 -2.15", "Si 4.54 1.04 -1.03", "Ge 1.92 -1.94 -1.06", "H -4.42 -1.04 0.53", "H 1.19 4.53 0.53", "Ge -4.79 -0.71 -0.93", "Ge 0.80 4.86 -0.92"]}, "heaped": {"shape": "three-dimensional", "raised_atoms": 3, "distances_between_neighbours_ang": [2.29, 2.35, 2.38, 2.39, 2.39, 2.44, 2.5, 2.51, 2.6], "each_atom's_nearest_in_the_slab_ang": ["Ge 2.45, Si 2.45, Ge 2.48", "H 1.61, Ge 2.41", "Si 2.29, Si 2.32, Ge 2.43", "H 1.59, Si 2.30", "H 1.79"], "heights_over_the_clean_slab's_highest_atom_but_H_ang": [-0.15, 1.48, -0.43, 1.42, 1.62], "largest_move_of_a_slab_atom_but_H_ang": 0.28, "bader_charge_e": -0.07, "atoms'_Hirshfeld_moments_muB": [0.1, 0.1, 0.1, 0.1, 0.1], "moment_of_the_cell_muB": 1.0, "highest_filled_and_lowest_empty_level_on_the_mesh_from_the_vacuum_eV": [-3.8, -3.63], "binding_within_the_cluster_lifted_off_and_frozen_eV": 9.04, "binding_of_that_frozen_cluster_to_the_slab_eV": 4.86, "distance_to_its_periodic_image_ang": 8.6, "atoms_from_its_middle_ang": ["Cu -1.41 -1.19 -0.94", "Cu -0.94 0.79 0.69", "Cu 0.41 0.51 -1.22", "Cu 0.38 -1.08 0.63", "Cu 1.56 0.98 0.83"], "nearest_slab_atoms_ang": ["H 1.45 -2.25 0.79", "H -2.27 1.65 0.95", "H 3.34 0.83 0.70", "Si 0.82 0.94 -3.43", "Si 1.49 -2.47 -0.84", "Si 2.29 -0.57 -2.04", "Ge -2.67 1.71 -0.71", "Ge -0.70 2.51 -2.02", "Ge -3.50 -0.31 -1.86", "Si -0.46 -3.24 -1.90", "Ge -1.89 -1.76 -3.30", "Ge 4.02 0.41 -0.71", "H 0.62 3.86 0.63"]}, "reacted": {"shape": "three-dimensional", "distances_between_neighbours_ang": [2.37, 2.37, 2.39, 2.43, 2.49, 2.59, 2.67, 2.75], "each_atom's_nearest_in_the_slab_ang": ["Si 2.34, Si 2.37, Ge 2.40, Ge 2.52", "Si 2.42, Ge 2.44, Si 2.44", "H 1.67, Ge 2.37, Ge 2.51, Ge 2.53", "Si 2.42, Si 2.42, Si 2.43, Ge 2.47, Ge 2.56, Si 2.59", "Si 2.33, Si 2.41"], "heights_over_the_clean_slab's_highest_atom_but_H_ang": [-1.99, -0.25, 0.14, -0.05, -1.38], "slab_bonds_parted": {"Ge–Ge": 1, "Ge–Si": 2}, "largest_move_of_a_slab_atom_but_H_ang": 2.73, "bader_charge_e": 0.1, "atoms'_Hirshfeld_moments_muB": [0.0, 0.1, 0.0, 0.0, 0.1], "moment_of_the_cell_muB": 1.0, "highest_filled_and_lowest_empty_level_on_the_mesh_from_the_vacuum_eV": [-4.93, -4.71], "distance_to_its_periodic_image_ang": 8.1, "atoms_from_its_middle_ang": ["Cu -0.24 -1.22 -1.28", "Cu 1.53 -1.09 0.46", "Cu -1.06 -0.58 0.84", "Cu -0.93 2.00 0.65", "Cu 0.69 0.90 -0.67"], "nearest_slab_atoms_ang": ["H -2.13 -0.61 2.12", "Si -0.89 2.04 -1.93", "Si 0.53 -2.10 -3.31", "Si 1.99 -0.71 -1.91", "Ge -2.34 -2.07 -0.49", "Si 3.42 -2.15 -0.60", "Si -3.33 2.02 0.87", "Si 1.30 2.83 1.11", "Si -2.29 3.51 -0.68", "Ge 0.81 0.58 2.09", "Ge -1.75 0.92 2.72", "Ge -0.93 -3.56 -1.92", "Ge -0.55 4.53 0.68", "Si 2.34 -3.90 0.61", "H 1.96 -3.54 2.01", "H -1.08 5.06 2.03"]}}, "lone_adatom": {"binding_against_the_free_atom_eV": {"r²SCAN+rVV10": 2.14, "PBEsol": 2.4, "rev-vdW-DF2": 1.74}, "in_r²SCAN+rVV10": {"each_atom's_nearest_in_the_slab_ang": ["Si 2.40, Si 2.41, Si 2.42, Si 2.47, Ge 2.48, Si 2.68"], "heights_over_the_clean_slab's_highest_atom_but_H_ang": [-1.31], "largest_move_of_a_slab_atom_but_H_ang": 0.09, "bader_charge_e": -0.05, "atoms'_Hirshfeld_moments_muB": [0.2], "moment_of_the_cell_muB": 1.0, "highest_filled_and_lowest_empty_level_on_the_mesh_from_the_vacuum_eV": [-3.76, -3.56]}}, "free_atom's_unpaired_electrons": {"r²SCAN+rVV10": 1.0, "PBEsol": 1.0, "rev-vdW-DF2": 1.0, "HSE06+D3(BJ)": 1.0}, "bulk_metal_cohesive_energy_eV": {"r²SCAN+rVV10": 4.14, "PBEsol": 4.08, "rev-vdW-DF2": 3.6}, "clean_slab_in_r²SCAN+rVV10": {"band_edges_from_the_vacuum_on_a_2x2_mesh_through_Gamma_eV": [-5.02, -3.58]}, "other_runs": "Those of the lone adatom, the clean slab and the other references are in this pair's record of two atoms, and each smaller cluster's in its own.", "notes_on_the_results": {"doubts": ["The lone adatom lies 1.3 Å below the slab's highest atom but H, and so in the surface or a hollow of it.", "An atom of the heaped cluster of 4 lies 0.9 Å below the slab's highest atom but H, and so in the surface or a hollow of it.", "In r²SCAN+rVV10 the lone adatom has sunk into the surface, while 5 of the 5 atoms of the cluster that the energies use lie over 1.5 Å higher. So its bindings against lone adatoms include the cost of bringing those up, and don't say how atoms bind when they meet on top of the surface.", "With 2, 3, 4 and 5 Cu a reacted structure lies lower in r²SCAN+rVV10, so the intact ones that the energies use are only metastable."]}, "run_times": ["relaxations with a learned potential, and not DFT, 5 runs (85 atoms): 1 to 10 s each on one shared H100.", "search for a cluster's structures on the learned potential PET-MAD-S v1.6.0 (85 atoms): 760 s on 8 vCPUs (AMD EPYC).", "search for a cluster's structures on the learned potential PET-OMat-S v1.0.0 (85 atoms): 357 s on 8 vCPUs (Intel Xeon).", "r²SCAN+rVV10 points of a first look at a cluster, in the DFT code, 11 runs (85 atoms): 91 to 375 s each on 8 vCPUs (AMD EPYC, AMD EPYC 9755, Intel Xeon).", "r²SCAN+rVV10 points of a first look at a cluster (first steps chosen on PET-MAD-S v1.6.0, corrected to them), in the DFT code, 11 runs (85 atoms): 146 to 562 s each on 8 vCPUs (AMD EPYC, AMD EPYC 9755, Intel Xeon).", "r²SCAN+rVV10 points of a first look at a cluster (first steps chosen on PET-OMat-S v1.0.0, corrected to them), in the DFT code, 8 runs (85 atoms): 132 to 749 s each on 8 vCPUs (AMD EPYC, Intel Xeon).", "r²SCAN+rVV10 points that relax a cluster, in the DFT code, 5 runs (85 atoms): 102 to 395 s each on 8 vCPUs (AMD EPYC, Intel Xeon).", "r²SCAN+rVV10 points that relax a cluster (first steps chosen on PET-OMat-S v1.0.0, corrected to them), in the DFT code, 2 runs (85 atoms): 110 to 234 s each on 8 vCPUs (AMD EPYC 9755, Intel Xeon).", "r²SCAN+rVV10 points that relax a cluster (first steps chosen on PET-MAD-S v1.6.0, corrected to them), in the DFT code, 3 runs (85 atoms): 64 to 178 s each on 8 vCPUs (AMD EPYC, Intel Xeon).", "r²SCAN+rVV10 points that relax a cluster, with the search for lower states, in the DFT code, 2 runs (85 atoms): 548 to 1,778 s each on 16 vCPUs (Intel Xeon, Intel Xeon 6975P-C).", "r²SCAN+rVV10 points that relax a cluster, with the search for lower states (first steps chosen on PET-OMat-S v1.0.0, corrected to them), in the DFT code, 3 runs (85 atoms): 530 to 693 s each on 16 vCPUs (AMD EPYC, Intel Xeon, Intel Xeon 6975P-C).", "r²SCAN+rVV10 points that relax a cluster, with the search for lower states (first steps chosen on PET-MAD-S v1.6.0, corrected to them), in the DFT code (85 atoms): 600 s on 16 vCPUs (Intel Xeon).", "search for a cluster's structures at the lone adatom's depth, on the learned potential PET-MAD-S v1.6.0, 2 runs (85 atoms): 127 to 139 s each on 16 vCPUs (AMD EPYC, Intel Xeon).", "search for a cluster's structures at the lone adatom's depth, on the learned potential PET-OMat-S v1.0.0, 2 runs (85 atoms): 125 to 171 s each on 16 vCPUs (AMD EPYC).", "r²SCAN+rVV10 points of a first look at a cluster (first steps chosen on PET-MAD-S v1.6.0, corrected to them), in the DFT code (85 atoms): 20 s on one H100.", "r²SCAN+rVV10 points of a first look at a cluster (first steps chosen on PET-OMat-S v1.0.0, corrected to them), in the DFT code (85 atoms): 27 s on one H100.", "r²SCAN+rVV10 points that relax a cluster (first steps chosen on PET-OMat-S v1.0.0, corrected to them), in the DFT code (85 atoms): 32 s on one H100.", "r²SCAN+rVV10 points that relax a cluster, with the search for lower states (first steps chosen on PET-OMat-S v1.0.0, corrected to them), in the DFT code (85 atoms): 50 s on one H100.", "PBEsol points that relax a cluster, with the search for lower states, in the DFT code (85 atoms): 284 s on 16 vCPUs (AMD EPYC 9755).", "rev-vdW-DF2 points that relax a cluster, with the search for lower states, in the DFT code (85 atoms): 381 s on 16 vCPUs (AMD EPYC 9755).", "r²SCAN+rVV10 single points of a cluster lifted off its slab, with the search for lower states, in the DFT code, 2 runs (5 atoms): 92 to 138 s each on 8 vCPUs (AMD EPYC 9755, Intel Xeon).", "PBEsol points that relax a cluster, with the search for lower states (first steps chosen on PET-OMat-S v1.0.0, corrected to them), in the DFT code (85 atoms): 361 s on 16 vCPUs (Intel Xeon 6975P-C).", "rev-vdW-DF2 points that relax a cluster, with the search for lower states (first steps chosen on PET-OMat-S v1.0.0, corrected to them), in the DFT code (85 atoms): 506 s on 16 vCPUs (AMD EPYC).", "r²SCAN+rVV10 points that relax a cluster, with the search for lower states, in the DFT code (85 atoms): 82 s on one H100."]}